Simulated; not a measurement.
{"material": "I4/mmm MoSi₂(001) on I4/mmm Bi₂O₂Se(103)", "family": "metals on semiconductors and insulators", "design": {"substrate": "Bi2O2Se", "film": "MoSi2", "fit": 1}, "method": "One abrupt interface between two stoichiometric slabs in vacuum, at 0 K, with the film strained to the substrate. Indices are on the axes of each space group's standard setting. Each crystal was relaxed beforehand in r²SCAN+rVV10 in VASP. The learned potential PET-MAD ranked its faces and endings, and with D3 chose the arrangement, and but for magnetic metals and some other magnets set the film's thinning and inner displacements and each slab's far face, which DFT holds as they are. r²SCAN+rVV10 in our DFT code (PAW, 480 eV, dipole correction) relaxed up to 6 Å on each side of the interface, and the same atoms of each slab alone, for up to three pairs of endings. The values are those of the pair with the highest work of separation less the cost of its two cuts, which is the potential's less what the bare slabs gain in DFT. Band edges are those of the unstrained bulk crystals in HSE06, plus any spin–orbit shift, lined up by the atoms' potentials in each slab's middle, and followed to the interface along any field there. The spin–orbit shifts of Bi₂O₂Se are HSE06's own, on that build. They're how far the whole zone's edges move, against the mean potential, when the coupling is turned on.", "check_against_measurements": {"summary": "The barriers were compared with published measurements on 249 pairs, whatever face was measured and with a pair's two barriers related by its measured gap, and were 0.45 eV off for electrons and 0.53 for holes (root mean square), with the largest misses on wide gaps. Their differences between two substrates under one metal beat predicting none, though for electrons only narrowly without the gaps of over 5 eV, but those between two metals on one substrate didn't: they were 0.44 eV off against 0.38, though 70% of those measured at 0.2 eV or more had the right sign. The works were compared with those of 62 pairs, mostly from liquid drops on ceramics or glass and then raised by 28% (the median by which the solid metals' calculated surface energies exceed their liquids' measured surface tensions), and were 0.76 J/m² too high on average, most of all on nitrides, SiC and diamond, and their differences were worse than predicting none (1.04 against 0.54 J/m²). The dipole is unchecked. Where two metals' barriers were calculated to differ by 0.65 eV or more, the measured difference was typically a third of that, so a ranking of metals is the calculation's, and may not hold in real contacts. The 25 electron barriers that were calculated at 0.6 eV or less, with 1.5 eV or more for holes, were 0.5 eV too low on average. About a fifth of the library was added after this comparison: most of its magnets, ordered alloys and semimetals, every crystal of over 24 atoms, and those with Pr, Nd or a noble gas. Eleven electron barriers with those metals, seven of them Cr's, were then 0.77 eV off, or 0.43 without Cr on BN, which was 2.2 eV too low. Three more were stopped unfinished.", "properties": {"electron barrier": {"bar": "missed, with an error in a change of substrate of 0.63 eV, against a bar of 0.40 and 1.31 for predicting no change", "least_change_taken_as_resolved": "0.65 eV"}, "hole barrier": {"bar": "missed, with an error in a change of substrate of 0.80 eV, against a bar of 0.40 and 1.71 for predicting no change", "least_change_taken_as_resolved": "0.8 eV"}}, "failed": {"a barrier's change between two metals on one substrate": "an error of 0.44 eV, against a bar of 0.40 and 0.38 for predicting no change", "work of separation": "an error in a change of 1.04 J/m², against a bar of 0.45 and 0.54 for predicting no change"}}, "known_limit": "Against measurements of liquid metals on crystals with a gap, this method's works of separation did worse than predicting no change. They are those of ideal, clean faces, and can be many times the measured ones, above all on diamond, SiC and nitrides. Our DFT code often warns that a k-mesh, which is shifted off Γ, lacks the crystal's symmetry. For 107 bulk crystals with that warning, the HSE06 gaps were within 0.1 eV of VASP's. Its effect on the slabs is untested.", "warnings": ["Nothing tests how far the two crystals would react in time, or whether this interface could be grown. Other faces, endings or oxygen contents can give very different values."], "caution": "Some of these results are doubtful; see the notes after them.", "substrate": {"formula": "Bi2O2Se", "space_group": "I4/mmm", "lattice_lengths_A": [3.884, 3.884, 12.224], "face": "(103)", "cells_in_the_ending": 1, "outer_planes_before_relaxing": "O, BiSe at 0.6 Å, Bi at 0.9 Å, O at 1.4 Å", "on_the_relaxed_bare_face": "each element's outermost atom lies at a depth of 0.0 Å for O, 0.6 Å for Bi and 0.8 Å for Se", "hse06_gap_eV": 0.86, "r2scan_rvv10_gap_without_spin_orbit_coupling_eV": 0.85, "spin_orbit_coupling_included": true, "bare_ionisation_energy_eV": 5.48, "bare_electron_affinity_eV": 4.62}, "film": {"formula": "MoSi2", "space_group": "I4/mmm", "lattice_lengths_A": [3.198, 3.198, 7.817], "face": "(001)", "cells_in_the_ending": 1, "outer_planes_before_relaxing": "Si, Mo at 1.3 Å, Si at 2.6 Å", "on_the_relaxed_bare_face": "each element's outermost atom lies at a depth of 0.0 Å for Si and 1.3 Å for Mo", "note": "The lattice lengths are the unstrained crystal's, and the bare levels the strained film's.", "bare_work_function_eV": 4.63}, "fit": "10 cells of MoSi₂(001) on 3 of Bi₂O₂Se(103), with [1-10] along [3-1-1], in 98.4 Å² and 210 atoms; the film is strained by +1.2% and −4.9% in the plane and +1.2% along its normal", "values": {"electron_barrier_eV": null, "hole_barrier_eV": null, "work_of_separation_J_per_m2": 1.79, "shortest_distance_across_A": 1.67, "interface_dipole_eV": null}, "standard_errors": {"electron_barrier_eV": null, "hole_barrier_eV": null, "interface_dipole_eV": null}, "definitions": {"electron_barrier_eV": "The substrate's conduction edge less the Fermi level.", "hole_barrier_eV": "The Fermi level less the substrate's valence edge.", "work_of_separation_J_per_m2": "The energy to part the interface into two relaxed slabs, with the film still strained.", "shortest_distance_across_A": "The shortest distance between an atom of the substrate and one of the film.", "interface_dipole_eV": "How far joining raises the film's levels against the substrate's, from where a common vacuum level puts them.", "standard_errors": "Rough allowances for tied endings, a field in a slab, charge in r²SCAN's bands or a semimetal's gap on the k-mesh. They aren't statistical, and leave out the method's own error."}, "search": ["the learned potential PET-MAD, with D3's dispersion, relaxed 32 placings, and has a work of separation of 1.63 J/m² for this one", "Bi₂O₂Se ends, before relaxing and in one cell of its face, in O, BiSe at 0.6 Å, Bi at 0.9 Å, O at 1.4 Å", "MoSi₂ ends, before relaxing and in one cell of its face, in Si, Mo at 1.3 Å, Si at 2.6 Å"], "other_endings": [], "bonding": "shortest distance across 1.67 Å (Si–O, the film's atom first); contacts within 1.17 times their covalent radii and 0.7 Å of both atoms' shortest: Si–O 3.0 per nm² at 1.67–1.69 Å, Si–Se 3.0 per nm² at 2.47–2.50 Å, Si–Bi 4.1 per nm² at 2.64–2.94 Å", "structure": {"cell_A": [[1.942, 8.444, 0.0], [-11.653, 0.0, 0.0], [0.0, 0.0, 48.0]], "symbols": "O Bi Se Bi O O Bi Se Bi O O Bi Se Bi O O Bi Se Bi O O Bi Se Bi O O Bi Se Bi O O Bi Se Bi O O Bi Se Bi O O Bi Se Bi O O Bi Se Bi O O Bi Se Bi O O Bi Se Bi O O Bi Se Bi O O Bi Se Bi O O Bi Se Bi O O Bi Se Bi O O Bi Se Bi O O Bi Se Bi O O Bi Se Bi O O Bi Se Bi O O Bi Se Bi O O Bi Se Bi O O Bi Se Bi O O Bi Se Bi O Si Mo Si Si Mo Si Si Mo Si Si Mo Si Si Mo Si Si Mo Si Si Mo Si Si Mo Si Si Mo Si Si Mo Si Si Mo Si Si Mo Si Si Mo Si Si Mo Si Si Mo Si Si Mo Si Si Mo Si Si Mo Si Si Mo Si Si Mo Si Si Mo Si Si Mo Si Si Mo Si Si Mo Si Si Mo Si Si Mo Si Si Mo Si Si Mo Si Si Mo Si Si Mo Si", "substrate_atoms": 120, "positions_from_the_learned_potential_A": [[-5.86, 6.69, 7.18], [-5.85, 4.45, 7.7], [-7.78, 1.99, 7.97], [-7.85, 7.52, 8.01], [-7.79, 5.38, 8.51], [-5.84, 4.14, 9.9], [-5.83, 1.85, 10.3], [-5.8, 7.63, 10.53], [-7.78, 4.98, 10.85], [-7.78, 2.8, 11.32], [-5.83, 1.41, 12.68], [-7.77, 7.6, 13.22], [-5.83, 4.96, 13.39], [-7.77, 2.32, 13.55], [-7.77, 0.07, 14.09], [-7.77, 7.17, 15.5], [-7.77, 4.92, 16.03], [-5.83, 2.28, 16.2], [-5.83, 8.08, 16.37], [-5.83, 5.83, 16.9], [-7.77, 4.49, 18.31], [-7.77, 2.24, 18.84], [-7.77, 8.04, 19.01], [-5.83, 5.4, 19.18], [-5.83, 3.15, 19.71], [-7.77, 1.81, 21.12], [-5.83, 8.0, 21.65], [-7.77, 5.36, 21.82], [-5.83, 2.72, 21.99], [-5.83, 0.47, 22.52], [-5.82, 7.64, 23.96], [-5.88, 5.41, 24.4], [-7.75, 2.71, 24.87], [-5.76, 0.03, 24.69], [-7.78, 6.27, 25.29], [-5.5, 4.86, 26.61], [-5.78, 2.73, 26.88], [-6.31, 7.75, 28.04], [-7.92, 5.26, 27.82], [-7.21, 3.03, 28.71], [-1.97, 6.69, 7.18], [-1.97, 4.45, 7.7], [-3.9, 1.99, 7.97], [-3.96, 7.52, 8.01], [-3.9, 5.38, 8.51], [-1.95, 4.14, 9.9], [-1.95, 1.85, 10.3], [-1.92, 7.63, 10.53], [-3.9, 4.98, 10.85], [-3.89, 2.8, 11.32], [-1.94, 1.41, 12.68], [-3.88, 7.6, 13.22], [-1.94, 4.96, 13.39], [-3.88, 2.32, 13.55], [-3.88, 0.07, 14.09], [-3.88, 7.17, 15.5], [-3.88, 4.92, 16.03], [-1.94, 2.28, 16.2], [-1.94, 8.08, 16.37], [-1.94, 5.83, 16.9], [-3.88, 4.49, 18.31], [-3.88, 2.24, 18.84], [-3.88, 8.04, 19.01], [-1.94, 5.4, 19.18], [-1.94, 3.15, 19.71], [-3.88, 1.81, 21.12], [-1.94, 8.0, 21.65], [-3.88, 5.36, 21.82], [-1.94, 2.72, 21.99], [-1.94, 0.47, 22.52], [-1.91, 7.6, 23.92], [-1.85, 5.3, 24.53], [-3.89, 2.57, 24.6], [-1.93, 0.17, 24.73], [-3.81, 6.31, 25.26], [-1.99, 4.88, 26.81], [-2.26, 2.23, 27.89], [-4.37, 0.34, 28.05], [-3.8, 5.92, 27.52], [-4.1, 4.15, 28.79], [-9.74, 6.69, 7.18], [-9.73, 4.45, 7.7], [-0.01, 1.99, 7.97], [-0.08, 7.52, 8.01], [-0.02, 5.38, 8.51], [-9.72, 4.14, 9.9], [-9.72, 1.85, 10.3], [-9.69, 7.63, 10.53], [-0.01, 4.98, 10.85], [-0.01, 2.8, 11.32], [-9.71, 1.41, 12.68], [-0.0, 7.6, 13.22], [-9.71, 4.96, 13.39], [-0.0, 2.32, 13.55], [-0.0, 0.07, 14.09], [-0.0, 7.17, 15.5], [-0.0, 4.92, 16.03], [-9.71, 2.28, 16.2], [-9.71, 8.08, 16.37], [-9.71, 5.83, 16.9], [-0.0, 4.49, 18.31], [-0.0, 2.24, 18.84], [-0.0, 8.04, 19.01], [-9.71, 5.4, 19.18], [-9.71, 3.15, 19.71], [-0.0, 1.81, 21.12], [-9.71, 8.0, 21.65], [0.0, 5.36, 21.82], [-9.71, 2.72, 21.99], [-9.71, 0.47, 22.52], [-9.74, 7.6, 23.98], [-9.74, 5.32, 24.66], [-0.03, 2.56, 24.6], [-9.77, 0.04, 24.74], [-0.05, 6.27, 25.41], [-9.83, 4.94, 26.84], [-9.83, 1.63, 27.92], [1.46, 8.44, 28.08], [-0.12, 5.62, 27.74], [0.09, 3.63, 28.77], [1.22, 8.02, 40.82], [-8.2, 7.6, 39.54], [1.22, 8.03, 38.29], [-2.96, 0.0, 36.97], [1.22, 8.03, 35.67], [-8.2, 7.61, 34.38], [1.22, 8.01, 33.09], [-8.21, 7.63, 31.81], [1.26, 8.07, 30.5], [-2.47, 2.11, 40.82], [-0.24, 1.69, 39.54], [-2.47, 2.12, 38.29], [-4.71, 2.54, 36.97], [-2.47, 2.12, 35.67], [-0.24, 1.7, 34.38], [-2.48, 2.1, 33.09], [-0.23, 1.7, 31.86], [-2.44, 2.09, 30.52], [0.25, 3.8, 40.82], [-9.18, 3.38, 39.54], [0.25, 3.8, 38.29], [-1.99, 4.23, 36.97], [0.25, 3.81, 35.67], [-9.17, 3.39, 34.37], [0.25, 3.83, 33.08], [-9.18, 3.4, 31.81], [0.2, 3.75, 30.43], [-1.5, 6.34, 40.82], [0.73, 5.92, 39.54], [-1.5, 6.34, 38.29], [-3.74, 6.76, 36.97], [-1.5, 6.34, 35.67], [0.73, 5.91, 34.37], [-1.51, 6.33, 33.03], [0.73, 5.92, 31.75], [-1.53, 6.32, 30.41], [-5.19, 0.43, 40.82], [-2.96, 0.0, 39.54], [-5.19, 0.43, 38.29], [-7.43, 0.85, 36.97], [-5.19, 0.43, 35.67], [-1.02, 8.44, 34.37], [-5.19, 0.39, 33.05], [-0.99, 8.43, 31.82], [-5.07, 0.4, 30.41], [-6.94, 2.96, 40.82], [-4.71, 2.54, 39.54], [-6.94, 2.96, 38.29], [-9.17, 3.38, 36.97], [-6.94, 2.96, 35.67], [-4.71, 2.53, 34.36], [-6.94, 2.98, 33.05], [-4.72, 2.5, 31.8], [-6.99, 2.98, 30.37], [-4.22, 4.65, 40.82], [-1.99, 4.23, 39.54], [-4.22, 4.65, 38.29], [-6.45, 5.07, 36.97], [-4.22, 4.65, 35.67], [-1.99, 4.23, 34.37], [-4.24, 4.65, 33.04], [-1.99, 4.21, 31.83], [-4.21, 4.48, 30.41], [-5.97, 7.18, 40.82], [-3.74, 6.76, 39.54], [-5.97, 7.18, 38.29], [-8.2, 7.6, 36.97], [-5.97, 7.18, 35.67], [-3.74, 6.75, 34.36], [-5.96, 7.19, 33.04], [-3.76, 6.74, 31.69], [-6.05, 7.27, 30.43], [-9.66, 1.27, 40.82], [-7.43, 0.85, 39.54], [-9.66, 1.27, 38.29], [-0.24, 1.69, 36.97], [-9.66, 1.27, 35.67], [-7.42, 0.86, 34.36], [-9.64, 1.28, 33.09], [-7.4, 0.87, 31.79], [-9.67, 1.29, 30.53], [-8.69, 5.49, 40.82], [-6.46, 5.07, 39.54], [-8.69, 5.49, 38.29], [0.73, 5.92, 36.97], [-8.69, 5.49, 35.67], [-6.46, 5.07, 34.36], [-8.68, 5.51, 33.04], [-6.46, 5.09, 31.74], [-8.75, 5.55, 30.41]], "relaxed_positions_A": [[-5.86, 6.69, 7.18], [-5.85, 4.45, 7.7], [-7.78, 1.99, 7.97], [-7.85, 7.52, 8.01], [-7.79, 5.38, 8.51], [-5.84, 4.14, 9.9], [-5.83, 1.85, 10.3], [-5.8, 7.63, 10.53], [-7.78, 4.98, 10.85], [-7.78, 2.8, 11.32], [-5.83, 1.41, 12.68], [-7.77, 7.6, 13.22], [-5.83, 4.96, 13.39], [-7.77, 2.32, 13.55], [-7.77, 0.07, 14.09], [-7.77, 7.17, 15.5], [-7.77, 4.92, 16.03], [-5.83, 2.28, 16.2], [-5.83, 8.08, 16.37], [-5.83, 5.83, 16.9], [-7.77, 4.49, 18.31], [-7.77, 2.24, 18.84], [-7.77, 8.04, 19.01], [-5.83, 5.4, 19.18], [-5.83, 3.15, 19.71], [-7.77, 1.81, 21.12], [-5.83, 8.0, 21.65], [-7.77, 5.36, 21.82], [-5.83, 2.72, 21.99], [-5.83, 0.47, 22.52], [-5.82, 7.64, 23.94], [-5.85, 5.41, 24.45], [-7.71, 2.69, 24.81], [-5.75, 0.05, 24.7], [-7.77, 6.28, 25.27], [-5.48, 4.87, 26.6], [-5.78, 2.77, 26.95], [-6.25, 7.86, 28.02], [-7.93, 5.33, 27.89], [-7.33, 3.03, 28.73], [-1.97, 6.69, 7.18], [-1.97, 4.45, 7.7], [-3.9, 1.99, 7.97], [-3.96, 7.52, 8.01], [-3.9, 5.38, 8.51], [-1.95, 4.14, 9.9], [-1.95, 1.85, 10.3], [-1.92, 7.63, 10.53], [-3.9, 4.98, 10.85], [-3.89, 2.8, 11.32], [-1.94, 1.41, 12.68], [-3.88, 7.6, 13.22], [-1.94, 4.96, 13.39], [-3.88, 2.32, 13.55], [-3.88, 0.07, 14.09], [-3.88, 7.17, 15.5], [-3.88, 4.92, 16.03], [-1.94, 2.28, 16.2], [-1.94, 8.08, 16.37], [-1.94, 5.83, 16.9], [-3.88, 4.49, 18.31], [-3.88, 2.24, 18.84], [-3.88, 8.04, 19.01], [-1.94, 5.4, 19.18], [-1.94, 3.15, 19.71], [-3.88, 1.81, 21.12], [-1.94, 8.0, 21.65], [-3.88, 5.36, 21.82], [-1.94, 2.72, 21.99], [-1.94, 0.47, 22.52], [-1.91, 7.61, 23.91], [-1.84, 5.31, 24.57], [-3.9, 2.57, 24.59], [-1.91, 0.15, 24.74], [-3.8, 6.32, 25.26], [-1.97, 4.93, 26.83], [-2.17, 2.28, 27.91], [-4.28, 0.37, 28.0], [-3.79, 5.96, 27.56], [-4.16, 4.14, 28.78], [-9.74, 6.69, 7.18], [-9.73, 4.45, 7.7], [-0.01, 1.99, 7.97], [-0.08, 7.52, 8.01], [-0.02, 5.38, 8.51], [-9.72, 4.14, 9.9], [-9.72, 1.85, 10.3], [-9.69, 7.63, 10.53], [-0.01, 4.98, 10.85], [-0.01, 2.8, 11.32], [-9.71, 1.41, 12.68], [0.0, 7.6, 13.22], [-9.71, 4.96, 13.39], [0.0, 2.32, 13.55], [0.0, 0.07, 14.09], [0.0, 7.17, 15.5], [0.0, 4.92, 16.03], [-9.71, 2.28, 16.2], [-9.71, 8.08, 16.37], [-9.71, 5.83, 16.9], [0.0, 4.49, 18.31], [0.0, 2.24, 18.84], [0.0, 8.04, 19.01], [-9.71, 5.4, 19.18], [-9.71, 3.15, 19.71], [0.0, 1.81, 21.12], [-9.71, 8.0, 21.65], [0.0, 5.36, 21.82], [-9.71, 2.72, 21.99], [-9.71, 0.47, 22.52], [-9.73, 7.6, 23.97], [-9.72, 5.29, 24.71], [-0.02, 2.57, 24.56], [-9.76, 0.04, 24.74], [-0.03, 6.28, 25.39], [-9.8, 4.92, 26.87], [-9.75, 1.74, 27.97], [1.54, 8.52, 28.05], [-0.14, 5.71, 27.84], [0.02, 3.64, 28.77], [1.19, 8.02, 40.84], [-8.23, 7.6, 39.56], [1.19, 8.02, 38.31], [-2.98, -0.0, 36.99], [1.19, 8.02, 35.69], [-8.21, 7.6, 34.38], [1.23, 8.01, 33.08], [-8.2, 7.61, 31.79], [1.31, 8.04, 30.47], [-2.5, 2.11, 40.84], [-0.27, 1.69, 39.56], [-2.5, 2.11, 38.31], [-4.73, 2.53, 36.99], [-2.5, 2.11, 35.69], [-0.26, 1.69, 34.38], [-2.51, 2.1, 33.07], [-0.26, 1.69, 31.85], [-2.45, 2.11, 30.55], [0.22, 3.79, 40.84], [-9.2, 3.37, 39.56], [0.22, 3.8, 38.31], [-2.01, 4.22, 36.99], [0.22, 3.8, 35.69], [-9.2, 3.38, 34.37], [0.2, 3.82, 33.08], [-9.22, 3.42, 31.8], [0.11, 3.77, 30.45], [-1.53, 6.33, 40.84], [0.7, 5.91, 39.56], [-1.53, 6.33, 38.31], [-3.76, 6.75, 36.99], [-1.53, 6.33, 35.69], [0.7, 5.91, 34.38], [-1.54, 6.33, 33.02], [0.7, 5.92, 31.74], [-1.59, 6.29, 30.33], [-5.22, 0.42, 40.84], [-2.99, -0.0, 39.56], [-5.22, 0.42, 38.31], [-7.45, 0.84, 36.99], [-5.22, 0.42, 35.69], [-1.04, 8.44, 34.37], [-5.19, 0.38, 33.03], [-0.99, 8.4, 31.77], [-5.04, 0.37, 30.38], [-6.97, 2.95, 40.84], [-4.73, 2.53, 39.56], [-6.97, 2.95, 38.31], [-9.2, 3.37, 36.99], [-6.97, 2.95, 35.69], [-4.74, 2.52, 34.36], [-6.97, 2.97, 33.04], [-4.75, 2.49, 31.78], [-7.06, 3.02, 30.4], [-4.25, 4.64, 40.84], [-2.01, 4.22, 39.56], [-4.25, 4.64, 38.31], [-6.48, 5.06, 36.99], [-4.25, 4.64, 35.69], [-2.02, 4.22, 34.38], [-4.29, 4.64, 33.03], [-2.04, 4.23, 31.83], [-4.26, 4.53, 30.41], [-5.99, 7.17, 40.84], [-3.76, 6.75, 39.56], [-6.0, 7.17, 38.31], [-8.23, 7.6, 36.99], [-5.99, 7.18, 35.69], [-3.76, 6.75, 34.37], [-5.97, 7.17, 33.04], [-3.79, 6.74, 31.65], [-6.03, 7.21, 30.39], [-9.68, 1.26, 40.84], [-7.45, 0.84, 39.56], [-9.69, 1.26, 38.31], [-0.27, 1.69, 36.99], [-9.68, 1.26, 35.69], [-7.44, 0.85, 34.36], [-9.65, 1.28, 33.07], [-7.41, 0.85, 31.78], [-9.7, 1.29, 30.57], [-8.71, 5.48, 40.84], [-6.48, 5.06, 39.56], [-8.71, 5.49, 38.31], [0.71, 5.91, 36.99], [-8.71, 5.49, 35.69], [-6.48, 5.07, 34.36], [-8.71, 5.5, 33.05], [-6.5, 5.08, 31.73], [-8.82, 5.57, 30.42]], "largest_force_eV_per_A": 0.045}, "notes_on_the_results": {"warnings": ["The Fermi level has reached r²SCAN's own conduction band, whose carriers hold it back, so the barriers are less sure. The edges are read just behind the relaxed atoms.", "The comparison with measurements had no search of the whole zone, and took every spin–orbit shift from r²SCAN, so it doesn't test how the edges of Bi₂O₂Se are found here."], "why_null": "Values of electron_barrier_eV, hole_barrier_eV and interface_dipole_eV that aren't known to be sound are left out."}, "run_times": ["structure search with the learned potential PET-MAD and D3 (210 atoms): 456 s on 16 vCPUs (AMD EPYC).", "r²SCAN+rVV10 potentials and edges of a bulk crystal in our DFT code (5 atoms): 5 s on 16 vCPUs (AMD EPYC).", "HSE06 band edges of a bulk crystal in our DFT code (5 atoms): 6 s on 16 vCPUs (AMD EPYC).", "r²SCAN+rVV10 relaxation of a slab in our DFT code, 3 runs (90 to 210 atoms): 94 to 1,261 s each on 16 vCPUs (AMD EPYC, Intel Xeon).", "r²SCAN+rVV10 single point of a slab in our DFT code (210 atoms): 757 s on 60 vCPUs (Intel Xeon).", "r²SCAN+rVV10 single point of a slab in our DFT code, 2 runs (90 to 120 atoms): 101 to 361 s each on 16 vCPUs (AMD EPYC, Intel Xeon).", "HSE06 band edges of Bi₂O₂Se, at listed points and over the zone, in our DFT code (5 atoms): 14 s on 16 vCPUs (AMD EPYC).", "HSE06 band edges of Bi₂O₂Se over the zone, without and with spin–orbit coupling, each started from r²SCAN, in our DFT code (5 atoms): 34 s on 16 vCPUs (Intel Xeon)."]}